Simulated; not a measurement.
{"formula": "Ra3Cu2H8", "space_group": "R-3m", "property": "orbital make-up of the electronic states", "method": {"name": "r²SCAN, with Löwdin's projections of the states", "program": "our DFT code", "known_error": "In our tests on 61 crystals, our DFT code and VASP agreed within 0.05 eV on a centre and 1 point on a share nine times in ten, but another choice of orbitals often changes a share by 10 to 60% of itself, and typically moves a centre by 0.1 eV, or by 0.3 for an early metal's d and 0.7 for a metal's p."}, "notes": ["Our DFT code projects the states on free atoms' orbitals, made orthogonal by Löwdin's method, and our own script averages over energy, so counts and shares are approximate.", "A shell's centre is the mean energy of the middle 80% of its filled states, over all its element's atoms, and its marks are the means around their 10% and 90% points. Its count includes its share of the bonds, so a formally empty shell has one too.", "Energies are from the valence-band top, and states are counted down to −12 eV. A shell may have gaps between its marks, so its centre is a mean and needn't be a level. Weight in a distant band can pull a mark far out, and the centre too.", "The shares of the highest filled and the lowest empty state are means over any states that are degenerate with them. Those within 0.3 eV can differ, since a flatter band nearby can outweigh that state.", "The rest of the states lies in shells that aren't named, such as most elements' outer s, or in no orbital, as between the atoms. Most metals' empty p shells aren't projected on, so their neighbours' counts and shares take in part of that weight.", "The empty d shell of Ra is projected on for the shares, and not for the counts.", "The d shell of Ra is wide enough to take in part of the neighbours' states, so its weight in the filled states can be too high.", "The values leave out spin–orbit coupling.", "The remaining notes are on the crystal's structure and ground state.", "Nearly all the compounds of Ra from which the hull is built are copies of like elements' compounds, so a missing competing phase is likelier than usual.", "The gap in r²SCAN is typically 20 to 30% too narrow, by our tests."], "values": {"filled_shells": {"Cu 3d": {"electrons_per_atom": 9.8, "centre_eV": -1.8, "lower_mark_eV": -3.6, "upper_mark_eV": -0.6}, "H 1s": {"electrons_per_atom": 1.6, "centre_eV": -3.12, "lower_mark_eV": -5.1, "upper_mark_eV": -0.6}}, "shares_within_0.3_eV_of_the_valence_band_top_percent": {"Cu 3d": 50, "H 1s": 36, "Ra 6d": 10, "the rest": 4}, "shares_within_0.3_eV_of_the_conduction_band_bottom_percent": {"Ra 6d": 75, "H 1s": 5, "Cu 3d": 2, "the rest": 18}, "shares_of_the_highest_filled_state_percent": {"H 1s": 46, "Cu 3d": 44, "Ra 6d": 3, "the rest": 7}, "shares_of_the_lowest_empty_state_percent": {"Ra 6d": 76, "H 1s": 4, "Cu 3d": 2, "the rest": 18}}, "structure": {"cell": {"a": 5.596, "c": 22.714}, "sites": [["Ra", "3a", 0, 0, 0], ["Ra", "6c", 0, 0, 0.2134], ["Cu", "6c", 0, 0, 0.4103], ["H", "6c", 0, 0, 0.339], ["H", "18h", 0.1602, 0.8398, 0.5636]], "relaxed_in": "r²SCAN", "starting_structure": "a guess, made by putting other elements into another crystal's structure, with its cell estimated from like compounds, by learned potentials and a fit to DFT's volumes"}, "ground_state": {"method": "r²SCAN", "program": "our DFT code", "energy_above_hull_meV_per_atom": 0, "magnetic_order": "none"}, "run_times": {"this_property": ["Our DFT code, r²SCAN single point with density of states, 2 runs (13 atoms, 6×6×6 k-mesh, 12×12×12 k-mesh for the density of states): 18 to 33 s each on 16 vCPUs (Intel Xeon).", "Of these, the runs added for the analysis of the shells (methods run: r²SCAN) used 8.8 vCPU-minutes.", "Of these, the runs added for the analysis of the band edges (methods run: r²SCAN) used 4.8 vCPU-minutes.", "A calculation may also rest on runs that weren't added for it."]}}